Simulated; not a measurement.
{"material": "P6₃/mmc InSe(0001) on P6/mmm Li₃N(10-10)", "family": "junctions of semiconductors and insulators", "design": {"substrate": "Li3N", "film": "InSe", "fit": 1}, "method": "One abrupt interface between two stoichiometric slabs in vacuum, at 0 K, with the film strained to the substrate. Indices are on the axes of each space group's standard setting. Each crystal was relaxed beforehand in r²SCAN+rVV10 in VASP. The learned potential PET-MAD ranked its faces and endings, and with D3 chose the arrangement, and but for magnetic metals and some other magnets set the film's thinning and inner displacements and each slab's far face, which DFT holds as they are. r²SCAN+rVV10 in our DFT code (PAW, 480 eV, dipole correction) relaxed up to 6 Å on each side of the interface, and the same atoms of each slab alone, for up to three pairs of endings. The values are those of the pair with the highest work of separation less the cost of its two cuts, which is the potential's less what the bare slabs gain in DFT. Band edges are those of the unstrained bulk crystals in HSE06, plus any spin–orbit shift from r²SCAN in VASP, lined up by the atoms' potentials in each slab's middle, and followed to the interface along any field there.", "check_against_measurements": {"summary": "The valence offsets were compared with published measurements on 103 pairs, whatever face was measured, and the conduction offsets on 40, many of them derived from measured gaps. They were 0.91 and 0.93 eV off (root mean square). Half of the valence offsets were within 0.38 eV, but 19 missed by over 1 eV, and the worst by 3.9 eV. Sorted afterwards, those with a face that is said to be made neutral by a partly filled plane, or with a warning of a field, did no better than predicting no change, and those with a gap of over 6 eV were about 1.2 eV off. The work and the dipole are unchecked. About a fifth of the library was added after this comparison: most of its magnets, ordered alloys and semimetals, every crystal of over 24 atoms, and those with Pr, Nd or a noble gas.", "properties": {"valence offset": {"bar": "missed, with a mean error in a change of 0.92 eV, against a bar of 0.35 and 1.76 for predicting no change", "least_change_taken_as_resolved": "0.95 eV"}, "conduction offset": {"bar": "missed, with a mean error in a change of 0.70 eV, against a bar of 0.35 and 1.42 for predicting no change", "least_change_taken_as_resolved": "0.95 eV"}}}, "warnings": ["Nothing tests how far the two crystals would react in time, or whether this interface could be grown. Other faces, endings or oxygen contents can give very different values."], "caution": "Some of these results are doubtful; see the notes after them.", "substrate": {"formula": "Li3N", "space_group": "P6/mmm", "lattice_lengths_A": [3.611, 3.611, 3.853], "face": "(10-10)", "cells_in_the_ending": 1, "outer_planes_before_relaxing": "Li, LiN at 1.0 Å, Li at 2.1 Å", "on_the_relaxed_bare_face": "each element's outermost atom lies at a depth of 0.0 Å for Li and 1.1 Å for N", "hse06_gap_eV": 2.01, "r2scan_rvv10_gap_without_spin_orbit_coupling_eV": 1.44, "spin_orbit_coupling_included": false, "bare_ionisation_energy_eV": 3.31, "bare_electron_affinity_eV": 1.3}, "film": {"formula": "InSe", "space_group": "P6_3/mmc", "lattice_lengths_A": [4.026, 4.026, 16.911], "face": "(0001)", "cells_in_the_ending": 1, "outer_planes_before_relaxing": "Se, In at 1.3 Å", "on_the_relaxed_bare_face": "each element's outermost atom lies at a depth of 0.0 Å for Se and 1.3 Å for In", "note": "The lattice lengths are the unstrained crystal's, and the bare levels the strained film's.", "hse06_gap_eV": 1.12, "r2scan_rvv10_gap_without_spin_orbit_coupling_eV": 0.81, "spin_orbit_coupling_included": true, "bare_ionisation_energy_eV": 5.69, "bare_electron_affinity_eV": 4.57}, "fit": "2 cells of InSe(0001) on 2 of Li₃N(10-10), with [11-20] along [0001], in 27.8 Å² and 88 atoms; the film is strained by +3.6% and −4.3% in the plane and +0.1% along its normal", "values": {"valence_offset_eV": -0.85, "conduction_offset_eV": -1.74, "work_of_separation_J_per_m2": 0.42, "shortest_distance_across_A": 2.54, "interface_dipole_eV": 1.53, "alignment": "staggered (type II), with the lower conduction edge in InSe and the higher valence edge in Li₃N"}, "standard_errors": {"valence_offset_eV": 0.2, "conduction_offset_eV": 0.2, "interface_dipole_eV": 0.2}, "definitions": {"valence_offset_eV": "The film's valence edge less the substrate's.", "conduction_offset_eV": "The film's conduction edge less the substrate's.", "work_of_separation_J_per_m2": "The energy to part the interface into two relaxed slabs, with the film still strained.", "shortest_distance_across_A": "The shortest distance between an atom of the substrate and one of the film.", "interface_dipole_eV": "How far joining raises the film's levels against the substrate's, from where a common vacuum level puts them.", "standard_errors": "Rough allowances for tied endings, a field in a slab, charge in r²SCAN's bands or a semimetal's gap on the k-mesh. They aren't statistical, and leave out the method's own error."}, "search": ["the learned potential PET-MAD, with D3's dispersion, relaxed 32 placings, and has a work of separation of 0.69 J/m² for this one", "Li₃N ends, before relaxing and in one cell of its face, in Li, LiN at 1.0 Å, Li at 2.1 Å", "InSe ends, before relaxing and in one cell of its face, in Se, In at 1.3 Å"], "other_endings": [], "bonding": "shortest distance across 2.54 Å (Se–Li, the film's atom first); contacts within 1.17 times their covalent radii and 0.7 Å of both atoms' shortest: Se–Li 3.6 per nm² at 2.54 Å", "structure": {"cell_A": [[0.0, 3.853, 0.0], [-7.221, 0.0, 0.0], [0.0, 0.0, 64.0]], "symbols": "Li Li N Li Li Li N Li Li Li N Li Li Li N Li Li Li N Li Li Li N Li Li Li N Li Li Li N Li Li Li N Li Li Li N Li Li Li N Li Li Li N Li Li Li N Li Li Li N Li Li Li N Li Li Li N Li Se In In Se Se In In Se Se In In Se Se In In Se Se In In Se Se In In Se", "substrate_atoms": 64, "positions_from_the_learned_potential_A": [[-3.61, 1.92, 7.7], [-1.8, 3.85, 8.7], [-1.81, 1.92, 8.75], [-0.0, 1.92, 9.79], [-1.81, 1.93, 10.81], [-3.61, 0.0, 11.85], [-3.61, 1.93, 11.85], [-1.81, 1.93, 12.87], [-3.61, 1.93, 13.92], [-1.81, 0.0, 14.96], [-1.81, 1.93, 14.96], [-0.0, 1.93, 16.0], [-1.81, 1.93, 17.04], [-3.61, 0.0, 18.09], [-3.61, 1.93, 18.09], [-1.81, 1.93, 19.13], [-3.61, 1.93, 20.17], [-1.81, 0.0, 21.21], [-1.81, 1.93, 21.21], [-0.0, 1.93, 22.25], [-1.81, 1.93, 23.3], [-3.61, 0.0, 24.34], [-3.61, 1.93, 24.34], [-1.81, 1.93, 25.38], [-3.61, 1.93, 26.42], [-1.81, 0.0, 27.46], [-1.81, 1.93, 27.42], [-7.21, 1.94, 28.5], [-1.81, 1.9, 29.51], [-3.63, 3.83, 30.66], [-3.62, 1.9, 30.5], [-1.81, 1.9, 31.6], [-7.22, 1.92, 7.7], [-5.41, 3.85, 8.7], [-5.42, 1.92, 8.75], [-3.61, 1.92, 9.79], [-5.42, 1.93, 10.81], [-7.22, 0.0, 11.85], [-0.0, 1.93, 11.85], [-5.42, 1.93, 12.87], [-7.22, 1.93, 13.92], [-5.42, 0.0, 14.96], [-5.42, 1.93, 14.96], [-3.61, 1.93, 16.0], [-5.42, 1.93, 17.04], [-7.22, 0.0, 18.09], [-7.22, 1.93, 18.09], [-5.42, 1.93, 19.13], [-7.22, 1.93, 20.17], [-5.42, 0.0, 21.21], [-5.42, 1.93, 21.21], [-3.61, 1.93, 22.25], [-5.42, 1.93, 23.3], [-7.22, 0.0, 24.34], [-7.22, 1.93, 24.34], [-5.42, 1.93, 25.38], [-7.22, 1.93, 26.42], [-5.42, 0.0, 27.47], [-5.42, 1.93, 27.42], [-3.63, 1.94, 28.5], [-5.42, 1.89, 29.57], [-7.21, 3.83, 30.65], [-0.01, 1.91, 30.5], [-5.43, 1.91, 31.72], [-1.79, 1.88, 56.3], [-3.06, 3.81, 55.03], [-3.07, 3.81, 52.24], [-1.8, 1.88, 50.97], [-3.09, 3.81, 47.83], [-1.83, 1.88, 46.56], [-1.83, 1.88, 43.77], [-3.09, 3.81, 42.5], [-1.8, 1.88, 39.37], [-3.08, 3.8, 38.13], [-3.15, 3.79, 35.34], [-1.82, 1.86, 34.11], [-5.4, 3.81, 56.3], [-6.67, 1.88, 55.03], [-6.68, 1.88, 52.24], [-5.41, 3.81, 50.97], [-6.7, 1.88, 47.83], [-5.44, 3.81, 46.56], [-5.44, 3.81, 43.77], [-6.7, 1.88, 42.5], [-5.41, 3.8, 39.37], [-6.68, 1.88, 38.11], [-6.66, 1.87, 35.3], [-5.42, 3.79, 33.89]], "relaxed_positions_A": [[-3.61, 1.92, 7.7], [-1.8, 3.85, 8.7], [-1.81, 1.92, 8.75], [-0.0, 1.92, 9.79], [-1.81, 1.93, 10.81], [-3.61, 0.0, 11.85], [-3.61, 1.93, 11.85], [-1.81, 1.93, 12.87], [-3.61, 1.93, 13.92], [-1.81, 0.0, 14.96], [-1.81, 1.93, 14.96], [0.0, 1.93, 16.0], [-1.81, 1.93, 17.04], [-3.61, 0.0, 18.09], [-3.61, 1.93, 18.09], [-1.81, 1.93, 19.13], [-3.61, 1.93, 20.17], [-1.81, 0.0, 21.21], [-1.81, 1.93, 21.21], [0.0, 1.93, 22.25], [-1.81, 1.93, 23.3], [-3.61, 0.0, 24.34], [-3.61, 1.93, 24.34], [-1.81, 1.93, 25.38], [-3.61, 1.93, 26.42], [-1.81, 0.0, 27.47], [-1.81, 1.93, 27.45], [-7.22, 1.94, 28.5], [-1.81, 1.9, 29.53], [-3.63, 3.84, 30.67], [-3.62, 1.91, 30.56], [-1.82, 1.91, 31.61], [-7.22, 1.92, 7.7], [-5.41, 3.85, 8.7], [-5.42, 1.92, 8.75], [-3.61, 1.92, 9.79], [-5.42, 1.93, 10.81], [-7.22, 0.0, 11.85], [-0.0, 1.93, 11.85], [-5.42, 1.93, 12.87], [-7.22, 1.93, 13.92], [-5.42, 0.0, 14.96], [-5.42, 1.93, 14.96], [-3.61, 1.93, 16.0], [-5.42, 1.93, 17.04], [-7.22, 0.0, 18.09], [-7.22, 1.93, 18.09], [-5.42, 1.93, 19.13], [-7.22, 1.93, 20.17], [-5.42, 0.0, 21.21], [-5.42, 1.93, 21.21], [-3.61, 1.93, 22.25], [-5.42, 1.93, 23.3], [-7.22, 0.0, 24.34], [-7.22, 1.93, 24.34], [-5.42, 1.93, 25.38], [-7.22, 1.93, 26.42], [-5.42, 0.0, 27.48], [-5.42, 1.93, 27.46], [-3.62, 1.94, 28.5], [-5.42, 1.9, 29.56], [-7.22, 3.84, 30.68], [-0.0, 1.91, 30.56], [-5.42, 1.91, 31.69], [-1.77, 1.88, 56.34], [-3.04, 3.81, 55.06], [-3.05, 3.81, 52.27], [-1.79, 1.88, 51.0], [-3.08, 3.8, 47.87], [-1.81, 1.88, 46.59], [-1.81, 1.88, 43.8], [-3.08, 3.8, 42.53], [-1.79, 1.87, 39.4], [-3.06, 3.8, 38.14], [-3.14, 3.79, 35.37], [-1.81, 1.87, 34.15], [-5.38, 3.8, 56.34], [-6.65, 1.88, 55.06], [-6.67, 1.88, 52.27], [-5.4, 3.81, 51.0], [-6.69, 1.88, 47.87], [-5.42, 3.8, 46.59], [-5.42, 3.8, 43.8], [-6.69, 1.88, 42.53], [-5.4, 3.8, 39.4], [-6.66, 1.87, 38.13], [-6.66, 1.87, 35.34], [-5.42, 3.8, 33.97]], "largest_force_eV_per_A": 0.021}, "notes_on_the_results": {"warnings": ["In r²SCAN's narrower gaps the two crystals' bands overlap, so charge that passes between them may make the offsets too small."]}, "run_times": ["structure search with the learned potential PET-MAD and D3 (88 atoms): 272 s on 16 vCPUs (AMD EPYC).", "r²SCAN+rVV10 potentials and edges of a bulk crystal in our DFT code, 2 runs (4 to 8 atoms): 4 to 8 s each on 16 vCPUs (AMD EPYC, Intel Xeon).", "HSE06 band edges of a bulk crystal in our DFT code, 2 runs (4 to 8 atoms): 6 to 14 s each on 16 vCPUs (AMD EPYC, Intel Xeon).", "r²SCAN+rVV10 relaxation of a slab in our DFT code, 3 runs (24 to 88 atoms): 22 to 155 s each on 16 vCPUs (AMD EPYC, Intel Xeon).", "r²SCAN+rVV10 single point of a slab in our DFT code, 3 runs (24 to 88 atoms): 23 to 224 s each on 16 vCPUs (AMD EPYC, Intel Xeon)."]}